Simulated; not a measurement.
{"material": "amorphous Ge₃₈S₆₂", "family": "chalcogenide glasses", "design": {"Ge": 38, "As": 0, "Sb": 0, "Si": 0, "Ga": 0, "chalcogens": {"S": 100}}, "nominal_atomic_percent": {"Ge": 38, "S": 62.0}, "method": "One small cell of this glass, which a learned potential quenched from the melt. r²SCAN-D3 in the DFT code relaxed the atoms without spin, in a cell whose volume the potential had set, and HSE06 was run on the result. A gap lies between a cell's highest filled and lowest empty levels at Γ. The gap without tail states leaves about four orbitals per hundred atoms out of each band. The formation energy is from the elements' crystals, with no correction. The quench is many orders of magnitude faster than any real melt's, and the glass has no hydrogen or pores, so a deposited film may be denser or lighter. This composition may crystallise or unmix when it is really melted. In tests r²SCAN-D3 lowered the potential's resting cells by 20 to 75 meV/atom, so the potential's structures are approximate.", "check_against_measurements": "None of these values has been checked against measurements.", "atoms_in_the_cell": {"Ge": 30, "S": 49}, "shows_crystalline_order": false, "formation_energy_ev_per_atom": -0.28, "r2scan_gap_ev": 1.362, "r2scan_gap_without_tail_states_ev": 2.088, "hse06_gap_ev": 1.83, "hse06_gap_without_tail_states_ev": 2.698, "relaxation": {"converged": true, "steps": 13, "energy_change_ev": -1.318, "largest_force_left_ev_per_angstrom": 0.06}, "structure_from_the_learned_potential": {"cubic_cell_side_angstrom": 12.861, "positions_angstrom": {"Ge": [[12.282, 3.805, 4.717], [0.375, 0.152, 4.162], [3.643, 12.151, 10.796], [7.207, 7.213, 1.51], [12.475, 6.956, 0.426], [3.36, 2.863, 10.157], [4.512, 12.102, 7.483], [12.248, 9.867, 4.941], [11.127, 9.209, 10.546], [12.655, 6.958, 2.964], [1.545, 5.746, 8.116], [7.025, 11.478, 5.953], [6.804, 4.819, 10.895], [6.241, 10.982, 12.72], [6.025, 6.146, 4.691], [9.73, 10.022, 7.529], [11.07, 3.191, 8.09], [4.926, 5.268, 7.993], [4.733, 6.595, 1.46], [3.788, 5.42, 12.334], [6.792, 0.032, 2.677], [10.013, 5.162, 2.295], [1.514, 6.217, 11.719], [11.011, 12.609, 2.964], [9.752, 6.134, 9.35], [10.924, 12.683, 9.348], [9.227, 12.678, 12.788], [3.896, 0.124, 4.582], [3.345, 9.098, 12.288], [8.162, 4.326, 6.876]], "S": [[4.821, 6.022, 10.204], [4.258, 5.584, 3.443], [9.069, 6.319, 7.21], [11.221, 8.808, 12.751], [0.488, 11.546, 5.867], [0.59, 2.035, 5.366], [5.369, 1.486, 3.626], [8.44, 10.599, 0.068], [2.164, 0.889, 10.392], [1.211, 4.513, 10.129], [9.432, 2.492, 6.763], [5.459, 6.996, 6.706], [6.645, 12.671, 7.806], [2.326, 12.617, 3.052], [0.844, 5.038, 3.533], [5.534, 11.167, 1.988], [7.896, 1.211, 1.123], [11.319, 12.766, 0.675], [10.179, 4.028, 9.958], [9.11, 9.627, 9.66], [11.714, 7.235, 9.608], [12.179, 4.769, 6.85], [3.624, 10.755, 9.009], [6.594, 3.776, 8.434], [3.125, 4.257, 7.181], [3.301, 0.884, 6.617], [3.834, 3.212, 12.436], [2.636, 11.181, 12.537], [3.18, 8.259, 1.482], [8.075, 6.745, 10.672], [11.325, 8.724, 6.644], [7.131, 7.814, 3.736], [10.503, 6.852, 3.672], [7.884, 9.491, 6.384], [11.078, 5.18, 0.319], [10.127, 12.192, 7.279], [5.526, 9.084, 11.736], [1.997, 8.196, 10.714], [0.952, 8.5, 4.126], [8.236, 12.436, 4.353], [12.336, 11.058, 10.073], [10.866, 10.317, 3.27], [4.814, 10.961, 5.388], [5.744, 12.724, 11.384], [7.174, 4.249, 4.902], [9.172, 0.473, 10.619], [10.475, 3.287, 3.492], [7.89, 4.997, 1.629], [12.33, 1.535, 8.891]]}}, "structure_relaxed_by_dft": {"cubic_cell_side_angstrom": 12.861, "positions_angstrom": {"Ge": [[12.275, 3.712, 4.469], [0.304, 0.05, 3.899], [3.676, 12.171, 10.628], [7.311, 7.395, 1.801], [12.439, 6.869, 0.337], [3.576, 2.986, 10.578], [4.386, 12.229, 7.275], [12.118, 9.84, 4.811], [11.214, 9.198, 10.479], [12.584, 6.927, 2.857], [1.603, 5.645, 8.227], [6.937, 11.582, 5.84], [7.212, 4.619, 11.149], [6.289, 11.032, 12.585], [5.854, 6.256, 5.01], [9.617, 10.067, 7.491], [11.105, 3.119, 7.966], [4.968, 5.258, 8.449], [4.809, 6.756, 1.761], [3.779, 5.258, 12.828], [6.788, 0.076, 2.553], [9.917, 5.109, 2.17], [1.654, 6.181, 11.897], [10.865, 12.626, 2.832], [9.855, 6.112, 9.395], [10.914, 12.65, 9.28], [9.345, 12.719, 12.704], [3.809, 0.195, 4.355], [3.42, 9.117, 12.283], [8.082, 4.352, 7.004]], "S": [[5.041, 5.867, 10.757], [4.085, 5.811, 3.707], [9.136, 6.267, 7.257], [11.537, 8.907, 12.68], [0.423, 11.502, 5.669], [0.469, 1.933, 5.182], [5.434, 1.519, 3.592], [8.467, 10.666, 0.004], [2.415, 0.995, 10.078], [1.373, 4.506, 10.346], [9.319, 2.507, 6.796], [5.36, 7.02, 7.145], [6.451, 0.183, 7.46], [2.32, 12.683, 2.816], [0.773, 4.951, 3.253], [5.51, 11.264, 1.816], [7.938, 1.249, 1.028], [11.403, 12.724, 0.545], [10.438, 4.026, 9.887], [9.174, 9.589, 9.643], [11.809, 7.225, 9.565], [12.284, 4.617, 6.732], [3.677, 10.812, 8.795], [6.692, 3.795, 8.732], [3.29, 4.116, 7.598], [3.054, 0.884, 6.355], [3.574, 3.102, 0.071], [2.587, 11.17, 12.289], [3.112, 8.323, 1.47], [8.262, 6.667, 10.779], [11.184, 8.784, 6.583], [7.114, 7.798, 4.085], [10.433, 6.855, 3.446], [7.569, 9.649, 6.695], [11.089, 5.082, 0.246], [9.983, 12.23, 7.274], [5.583, 9.11, 11.699], [2.223, 8.027, 10.718], [0.791, 8.279, 4.254], [8.213, 12.263, 4.168], [12.375, 11.084, 9.965], [10.863, 10.261, 3.091], [4.724, 11.013, 5.301], [5.752, 12.748, 11.245], [6.878, 4.259, 5.178], [9.24, 0.582, 10.566], [10.363, 3.262, 3.435], [7.762, 5.017, 1.715], [12.353, 1.415, 8.644]]}}, "run_times": ["a learned potential's quench at 0.5 K/ps in LAMMPS, 4 melts to a run, 4 runs (400 atoms): 5,753 to 7,668 s each on 4 vCPUs (AMD EPYC, Intel Xeon).", "a learned potential's quench of 6 small cells in LAMMPS (79 atoms): 331 s on 4 vCPUs (AMD EPYC).", "r²SCAN-D3 relaxation, 6 runs (79 atoms): 71 to 224 s each on 16 vCPUs (AMD EPYC, Intel Xeon).", "r²SCAN-D3 single point, 6 runs (79 atoms): 7 to 16 s each on 16 vCPUs (AMD EPYC, Intel Xeon).", "HSE06 single point, 6 runs (79 atoms): 19 to 30 s each on 16 vCPUs (AMD EPYC)."]}